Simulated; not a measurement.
{"subject": "Segregation of Sn to the Σ17 (530)[001] symmetric tilt boundary of Mo (bcc)", "series": ["Guests at the Σ17 (530)[001] symmetric tilt boundary of Mo (bcc), in which the guest changes", "Sn at the grain boundaries of Mo (bcc), in which the boundary changes", "Sn at the Σ17 (530)[001] symmetric tilt boundary of bcc metals, in which the host changes"], "method": "Plane-wave PAW r²SCAN, at a cutoff of 450 eV, with no spin–orbit coupling, zero-point energy or entropy. The periodic cell has 144 sites and one guest for every 0.87 nm² of the boundary, 9.5 Å from its images. Its size is fixed, and its second boundary, whose atoms are held, is 13.2 Å away. The learned potential PET-MAD proposed forms at the boundary from 22 starts. r²SCAN relaxed 6 of those forms, mostly the likeliest to be lowest. The perfect crystal, in a cell of 128 sites, was searched likewise. The starts had the guest both on sites and in holes, and an atom that it replaces goes to the perfect crystal. A guest beside a vacancy wasn't tried, and a large one may lie lower there. Relaxations ran to 0.015 eV/Å, looser than the program's default, on 4 k-points with a Gaussian smearing of 0.25 eV. Each energy is a single point on 25 k-points, at a smearing of 0.15 eV, with a search for lower electronic states, extrapolated to no smearing. In those the program solves a few k-points and interpolates to the rest, which isn't its default, and the search's trials take a coarser mesh. The other cells' meshes are about as dense. The other methods are such single points on r²SCAN's lowest structures, scaled to their own volume of Mo: PBEsol (300 eV, lengths × 0.9932) and RPBE (300 eV, lengths × 1.008). Neighbours are an element's atoms up to 1.25 times as far as its nearest. A segregation energy is a form's energy less that of the guest's lowest form in the perfect crystal, so a negative one means that the boundary binds it. Whether the guest would dissolve or precipitate isn't tested.", "known_errors": "In our tests on 14 cases in metals, twice the area moved the lowest segregation energy by 0.04 eV on average (6% of the mean size, and at most 0.20 eV), and the change in the work of separation by 0.05 eV on average (5% of the mean size, and at most 0.39 eV). Harder searches on other potentials found a form over 0.05 eV lower, in the bulk or at the boundary, in none of 40 random cases, and on the faces in 1 of 40.", "lab_check": "This sort missed its lab check, of segregation energies in metals. Differences between guests' enthalpies in one metal were off by 0.43 eV, or 139% of their measured size. The median of three of our higher-energy boundaries stood for a polycrystal. Ours is the lowest site's energy at 0 K, while a measurement is made hot, and averages over many sites.", "clean_boundary": {"method": "r²SCAN", "crystal": "bcc", "sigma": 17, "disorientation_deg": 28.07, "energy_J_m2": 2.053, "excess_volume_A": 0.22, "work_of_separation_J_m2": 4.55, "roomiest_hole_radius_A": 2.0, "roomiest_hole_radius_in_the_bulk_A": 1.76, "repeat_in_coincidence_cells": 1, "found_by": "A search of 2,924 trials on interatomic potentials, ranked by the learned PET-MAD, varied the grains' slide, the boundary's number of atoms and its repeat, at the crystal's composition. r²SCAN relaxed the lowest candidates, and this is the lowest of those that ended soundly, or the simplest that ties with it."}, "in_the_perfect_crystal": [{"form": "in place of Mo", "r²SCAN": {"site_without_the_guest": {"neighbours": "14 Mo at a mean 2.91 Å", "Voronoi_volume_A3": 15.6}, "guest_to_neighbours_A": {"Mo": [2.8, 2.8, 2.8, 2.8, 2.8, 2.8, 2.8, 2.8, 3.14, 3.14, 3.14, 3.14, 3.14, 3.14]}, "guest_Voronoi_volume_A3": 16.5, "largest_move_of_the_host_A": 0.07, "guest_Bader_charge_e": -0.22}}], "at_the_boundary": [{"form": "in place of Mo, 0.7 Å from the plane (the roomiest site)", "such_places_per_nm2": 6.91, "r²SCAN": {"site_without_the_guest": {"neighbours": "13 Mo at a mean 2.99 Å", "Voronoi_volume_A3": 17.6}, "guest_to_neighbours_A": {"Mo": [2.77, 2.8, 2.81, 2.83, 2.87, 2.9, 3.08, 3.13, 3.16, 3.16, 3.25, 3.32, 3.33]}, "guest_Voronoi_volume_A3": 18.6, "largest_move_of_the_host_A": 0.17, "guest_Bader_charge_e": -0.2, "segregation_energy_eV": -0.76}}, {"form": "in place of Mo, 1.9 Å from the plane", "such_places_per_nm2": 6.91, "r²SCAN": {"site_without_the_guest": {"neighbours": "14 Mo at a mean 2.96 Å", "Voronoi_volume_A3": 16.7}, "guest_to_neighbours_A": {"Mo": [2.75, 2.77, 2.82, 2.87, 2.88, 2.92, 2.96, 3.05, 3.14, 3.15, 3.16, 3.31, 3.38, 3.38]}, "guest_Voronoi_volume_A3": 18.2, "largest_move_of_the_host_A": 0.31, "guest_Bader_charge_e": -0.22, "segregation_energy_eV": -0.71}}, {"form": "in place of Mo, 3.0 Å from the plane", "such_places_per_nm2": 6.91, "r²SCAN": {"site_without_the_guest": {"neighbours": "14 Mo at a mean 2.93 Å", "Voronoi_volume_A3": 16.2}, "guest_to_neighbours_A": {"Mo": [2.76, 2.79, 2.82, 2.86, 2.92, 2.93, 2.93, 2.97, 2.97, 3.15, 3.16, 3.16, 3.32, 3.32]}, "guest_Voronoi_volume_A3": 17.7, "largest_move_of_the_host_A": 0.44, "guest_Bader_charge_e": -0.22, "segregation_energy_eV": -0.6}}, {"form": "in place of Mo, 0.5 Å from the plane", "such_places_per_nm2": 6.91, "r²SCAN": {"site_without_the_guest": {"neighbours": "8 Mo at a mean 2.73 Å", "Voronoi_volume_A3": 15.9}, "guest_to_neighbours_A": {"Mo": [2.59, 2.6, 2.81, 2.82, 2.86, 2.89, 2.9, 2.98, 3.05, 3.13, 3.16, 3.19]}, "guest_Voronoi_volume_A3": 17.2, "largest_move_of_the_host_A": 0.22, "guest_Bader_charge_e": -0.37, "segregation_energy_eV": -0.32}}, {"form": "in place of Mo, 1.6 Å from the plane (the tightest site)", "such_places_per_nm2": 6.91, "r²SCAN": {"site_without_the_guest": {"neighbours": "8 Mo at a mean 2.71 Å", "Voronoi_volume_A3": 15.4}, "guest_to_neighbours_A": {"Mo": [2.59, 2.65, 2.76, 2.78, 2.79, 2.82, 2.93, 3.0, 3.03, 3.16, 3.16, 3.22]}, "guest_Voronoi_volume_A3": 16.7, "largest_move_of_the_host_A": 0.2, "guest_Bader_charge_e": -0.31, "segregation_energy_eV": -0.04}}, {"form": "in place of Mo, 2.6 Å from the plane", "such_places_per_nm2": 6.91, "r²SCAN": {"site_without_the_guest": {"neighbours": "12 Mo at a mean 2.85 Å", "Voronoi_volume_A3": 15.5}, "guest_to_neighbours_A": {"Mo": [2.65, 2.71, 2.75, 2.78, 2.8, 2.82, 2.87, 2.93, 3.04, 3.06, 3.14, 3.16, 3.3]}, "guest_Voronoi_volume_A3": 16.5, "largest_move_of_the_host_A": 0.13, "guest_Bader_charge_e": -0.26, "segregation_energy_eV": 0.01}}], "lowest_form": {"segregation_energy_eV": {"r²SCAN": -0.76, "PBEsol": -0.77, "RPBE": -0.78}, "agreement": "The methods agree on the sign. In r²SCAN, PBEsol and RPBE the boundary binds the guest. They span 0.02 eV, or 3% of the largest."}, "cohesion": {"method": "The cell is parted at the weakest cut that was found for the clean boundary (others may be as weak) by 13 Å of vacuum, with a dipole correction, and relaxed. The change in the work of separation is the guest's energy on the faces less that in its lowest form at the boundary (Rice and Wang's measure), so a positive one strengthens it and a negative one embrittles it. This is ideal brittle parting, with no plasticity, and it matters only as far as the guest gathers there. r²SCAN relaxed 4 of the potential's forms on the faces.", "lab_check": "This sort passed its lab check, of the sign of a guest's effect on cohesion in metals. Most of those measurements are loose, and the size of the change is unchecked.", "with_the_guest_in_its_lowest_form_on_or_just_under_either_face": {"form": "in place of Mo, 0.4 Å beyond the outermost plane of a face", "r²SCAN": {"site_without_the_guest": {"neighbours": "7 Mo at a mean 2.79 Å"}, "guest_off_that_site_A": 0.47, "guest_to_neighbours_A": {"Mo": [2.89, 2.89, 2.93, 2.93, 3.15, 3.16, 3.18, 3.32]}, "largest_move_of_the_host_A": 0.1, "guest_Bader_charge_e": -0.29, "change_in_work_function_eV": 0.05, "segregation_energy_eV": -2.88}, "change_in_work_of_separation_eV_per_guest": {"r²SCAN": -2.12, "PBEsol": -2.06, "RPBE": -2.01}, "at_this_coverage": {"r²SCAN": {"J_m2": -0.39, "percent_of_the_clean_work": -8.6}}, "agreement": "The methods agree on the sign. In r²SCAN, PBEsol and RPBE it lowers the work of separation of the boundary. They span 0.11 eV, or 5% of the largest."}, "with_the_guest_left_where_that_cut_finds_it": {"form": "in place of Mo, in the outermost plane of a face", "r²SCAN": {"site_without_the_guest": {"neighbours": "10 Mo at a mean 2.84 Å"}, "guest_off_that_site_A": 0.45, "guest_to_neighbours_A": {"Mo": [2.91, 2.91, 2.94, 2.94, 3.04, 3.04, 3.17, 3.17, 3.26, 3.44]}, "largest_move_of_the_host_A": 0.41, "guest_Bader_charge_e": -0.32, "change_in_work_function_eV": -0.03, "segregation_energy_eV": -2.22}, "change_in_work_of_separation_eV_per_guest": {"r²SCAN": -1.46, "PBEsol": -1.39, "RPBE": -1.36}, "at_this_coverage": {"r²SCAN": {"J_m2": -0.27, "percent_of_the_clean_work": -5.9}}, "agreement": "The methods agree on the sign. In r²SCAN, PBEsol and RPBE it lowers the work of this parting, which isn't the easiest. They span 0.10 eV, or 7% of the largest."}}, "structure": {"about": "The lowest form at the boundary, relaxed in r²SCAN, in Å, from the guest outwards. The boundary is normal to z.", "cell": [[9.452, 0.0, 0.0], [4.726, 9.186, 0.0], [0.0, 0.0, 26.369]], "atoms": "Sn 0.00 0.00 0.00; Mo 1.22 -2.27 -1.01; Mo -1.58 2.30 0.07; Mo -0.67 -2.48 1.15; Mo 1.65 2.29 0.08; Mo -1.10 0.16 2.65; Mo 1.44 0.47 -2.48; Mo -1.76 0.48 -2.48; Mo -1.95 -2.24 -0.99; Mo -3.15 0.04 -0.17; Mo 3.16 0.02 -0.11; Mo 0.42 2.33 2.23; Mo 2.08 0.19 2.58; Mo -0.14 2.65 -2.01; Mo -0.25 -1.66 -3.06; Mo 2.45 -2.42 1.14; Mo 0.67 -1.98 3.23; Mo -2.73 2.30 2.22; Mo 3.01 2.66 -2.00; Mo 2.92 -1.66 -3.04; Mo -2.49 -1.98 3.24; Mo -0.31 -4.39 -1.36; Mo -3.84 -2.40 1.15; Mo -3.31 2.68 -2.00; Mo -0.21 1.02 -4.65; Mo 3.58 2.34 2.21; Mo -3.39 -1.67 -3.05; Mo 0.55 0.70 4.80; Mo -4.25 0.18 2.54; Mo 4.56 0.46 -2.46; Mo 4.76 2.18 0.06; Mo -1.03 2.91 4.27; Mo -2.27 -4.58 1.30; Mo 1.37 3.19 -4.11; Mo 1.34 -3.85 -3.58; Mo 1.36 -1.14 -5.20; Mo -1.79 3.19 -4.11; Mo -2.60 0.71 4.80; Mo -1.81 -3.86 -3.57; Mo 2.12 2.91 4.26; Mo 2.95 1.02 -4.65; Mo -1.80 -1.14 -5.20; Mo -0.99 -1.44 5.34; Mo -5.08 -2.21 -0.97; Mo -0.93 -4.16 3.68; Mo -3.46 -4.35 -1.33; Mo -3.36 1.02 -4.64; Mo 2.17 -1.44 5.33; Mo 2.22 -4.17 3.67; Mo 3.70 0.71 4.78; Mo -0.22 -3.30 -5.72; Mo -5.64 -1.98 3.21; Mo -4.08 -4.16 3.66; Mo 4.52 3.18 -4.11; Mo -4.14 -1.44 5.32; Mo 0.59 -3.61 5.86; Mo 1.37 1.56 -6.79; Mo -1.00 1.27 6.93; Mo -1.78 1.56 -6.80; Mo -5.42 -4.57 1.28; Mo 2.93 -3.30 -5.72; Mo -4.96 -3.86 -3.56; Mo -4.94 -1.14 -5.19; Mo 0.58 3.43 6.41; Mo -0.21 3.73 -6.27; Mo -2.56 -3.61 5.87; Mo 5.62 4.56 1.28; Mo 2.15 1.27 6.93; Mo 5.28 2.90 4.26; Mo -0.22 -0.60 -7.35; Mo -3.37 -3.30 -5.72; Mo 0.59 -0.89 7.49; Mo -2.57 3.43 6.41; Mo 2.94 3.72 -6.27; Mo 2.93 -0.60 -7.35; Mo -2.57 -0.89 7.49; Mo -6.61 -4.37 -1.35; Mo -3.37 -0.60 -7.35; Mo 3.73 3.43 6.41; Mo 4.52 1.56 -6.80; Mo 3.74 -0.89 7.49; Mo 1.36 -2.76 -7.88; Mo -1.79 -2.76 -7.88; Mo -0.99 -3.06 8.02; Mo 5.30 1.27 6.93; Mo 2.16 -3.06 8.02; Mo -5.71 -3.60 5.86; Mo -0.18 2.08 -8.93; Mo 0.58 1.82 9.10; Mo -1.00 3.98 8.57; Mo 6.10 3.72 -6.27; Mo -4.14 -3.06 8.01; Mo 1.39 4.28 -8.41; Mo -1.77 4.28 -8.41; Mo 1.30 -0.04 -9.54; Mo -2.58 1.82 9.10; Mo 2.97 2.08 -8.94; Mo -0.97 -0.33 9.62; Mo 2.15 3.98 8.57; Mo -4.94 -2.76 -7.88; Mo -1.85 -0.04 -9.54; Mo -3.34 2.08 -8.94; Mo 2.18 -0.33 9.62; Mo 3.73 1.82 9.10; Mo -0.28 -2.24 -10.00; Mo 4.54 4.28 -8.41; Mo -4.12 -0.33 9.62; Mo 0.61 -2.53 10.16; Mo 4.45 -0.05 -9.54; Mo 2.87 -2.24 -10.00; Mo -2.54 -2.53 10.16; Mo -3.43 -2.24 -10.00; Mo 5.30 3.98 8.57; Mo 1.51 2.65 -10.97; Mo -1.64 2.65 -10.97; Mo -1.06 2.34 11.22; Mo 1.47 -4.40 -10.63; Mo -1.68 -4.40 -10.63; Mo 2.09 2.34 11.22; Mo 0.52 4.54 10.76; Mo 0.68 0.20 11.85; Mo -5.69 -2.53 10.15; Mo -0.52 0.42 -11.93; Mo -2.47 0.20 11.85; Mo 4.66 2.65 -10.97; Mo 2.63 0.42 -11.93; Mo 1.11 -1.79 -12.05; Mo 3.67 4.54 10.76; Mo -2.05 -1.79 -12.05; Mo -0.85 -1.94 12.19; Mo 3.83 0.20 11.85; Mo -4.83 -4.40 -10.63; Mo -3.67 0.42 -11.93; Mo 2.30 -1.94 12.19; Mo 5.24 2.34 11.22; Mo -4.00 -1.94 12.19; Mo -5.20 -1.79 -12.05; Mo 0.32 2.80 -13.10; Mo 6.82 4.54 10.76; Mo -2.83 2.80 -13.10; Mo 0.27 -4.18 13.14; Mo 3.47 2.80 -13.10; Mo -2.88 -4.18 13.14; Mo -6.03 -4.18 13.14"}, "run_times": ["relaxations with the learned potential PET-MAD, which propose the guest's sites, 3 runs (128 to 144 atoms): 94 to 160 s each on 16 vCPUs (AMD EPYC).", "r²SCAN relaxation, 12 runs (128 to 144 atoms): 177 to 1,025 s each on 8 vCPUs (AMD EPYC, Intel Xeon).", "r²SCAN single point, with a search for lower electronic states, in the DFT code, 8 runs (128 to 144 atoms): 340 to 1,581 s each on 16 vCPUs (AMD EPYC, Intel Xeon).", "r²SCAN single point, with a search for lower electronic states, in the DFT code, 4 runs (128 to 145 atoms): 39 to 95 s each on one H100.", "PBEsol stresses of the perfect crystal, for its lattice, in the DFT code (1 atoms): 5 s on 16 vCPUs (AMD EPYC).", "PBEsol single point, with a search for lower electronic states, in the DFT code, 3 runs (128 to 144 atoms): 24 to 29 s each on one H200.", "PBEsol single point, with a search for lower electronic states, in the DFT code (128 atoms): 144 s on 16 vCPUs (AMD EPYC).", "RPBE stresses of the perfect crystal, for its lattice, in the DFT code (1 atoms): 4 s on 16 vCPUs (AMD EPYC).", "RPBE single point, with a search for lower electronic states, in the DFT code, 3 runs (128 to 144 atoms): 15 to 32 s each on one H200.", "RPBE single point, with a search for lower electronic states, in the DFT code (128 atoms): 100 s on 16 vCPUs (AMD EPYC).", "PBEsol single point, with a search for lower electronic states, in the DFT code, 3 runs (144 atoms): 21 to 41 s each on one H100.", "RPBE single point, with a search for lower electronic states, in the DFT code, 3 runs (144 atoms): 28 to 39 s each on one H100.", "r²SCAN relaxation, in which at least one calculation stopped for want of memory: 581 s on 8 vCPUs (AMD EPYC).", "r²SCAN relaxation (144 atoms): 20 s on one H200.", "r²SCAN relaxation, 5 runs (144 to 145 atoms): 16 to 26 s each on one H100.", "r²SCAN single point, with a search for lower electronic states, in the DFT code (144 atoms): 78 s on one H200."]}